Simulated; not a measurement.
{"formula": "Sc2Zn3Al", "space_group": "P6_3/mmc", "property": "plasma frequency and Fermi velocity", "method": {"name": "r²SCAN", "program": "The DFT code and BoltzTraP2 26.3.1", "known_error": "In our tests on 28 metals, its plasma frequencies missed the measured ones by 13% in the median and were mostly too high, most of all in the magnets Fe and FeSn, at 1.7 and 2.6 times the measured."}, "notes": ["BoltzTraP2 interpolated the bands from 3978 irreducible k-points. The sums over the Fermi surface are at 300 K, without spin–orbit coupling. The plasma frequency is Drude's, unscreened. All electrons are taken to have one mean free path λ, which isn't calculated. Correlations that make electrons heavier are left out.", "These are the figures of the magnetic order that is given, and can change much with that order."], "caution": "The crystal's structure or ground state is in some doubt; see the notes after the results.", "values": {"plasma_frequency_eV": 3.76, "rms_fermi_velocity_1e5_m_per_s": 3.67, "resistivity_times_mean_free_path_1e-16_ohm_m2": 13.9, "lowest_plasma_frequency_eV": 3.09, "highest_plasma_frequency_eV": 4.05, "resistivity_times_mean_free_path_along_best_axis_1e-16_ohm_m2": 12.5, "resistivity_times_mean_free_path_along_worst_axis_1e-16_ohm_m2": 17.9, "spin_polarisation_of_current_percent": 0}, "structure": {"cell": {"a": 5.264, "c": 8.417}, "sites": [["Sc", "4f", "1/3", "2/3", 0.0624], ["Zn", "6h", 0.8268, 0.6536, 0.25], ["Al", "2a", 0, 0, 0]], "relaxed_in": "r²SCAN", "starting_structure": "a guess, made by putting other elements into another crystal's structure, and relaxing or resizing it with learned potentials"}, "ground_state": {"method": "r²SCAN", "program": "dft", "energy_above_hull_meV_per_atom": 9, "magnetic_order": "ferromagnetic", "kind_of_order_is_decided_in_this_method": false}, "notes_on_the_results": {"notes": ["The plasma frequency is 4.05 eV in the ab plane and 3.09 along c, with a root mean square of 3.76.", "The resistivity times λ is 12.5 × 10⁻¹⁶ Ω m² in the ab plane and 17.9 along c, with a harmonic mean of 13.9.", "The mean plasma frequency is 2.66 eV for the majority spin and 2.66 eV for the minority spin, which add in squares. In these sums the two spins have 0.37 and 0.31 states per eV and atom, with root-mean-square velocities of 3.53 and 3.82 × 10⁵ m/s. With one relaxation time, the current's spin polarisation is 0%.", "The remaining notes are on the crystal's structure and ground state.", "Learned potentials relaxed some other structures of this formula and put them higher, and DFT didn't calculate them, so one may still be lower.", "The magnetic order is undecided, since the lowest states are too close to rank with confidence. DFT often gives a metal weak moments that the real one lacks, so this one's may not be real."]}, "run_times": {"this_property": ["r²SCAN single point with band energies, 15 runs (12 atoms, 600 k-points, spin-polarised): from 17 s (bands at 48 k-points) to 81 s (bands at 994 k-points) on 16 vCPUs (AMD EPYC), summing to 10 min.", "BoltzTraP2, band interpolation and Boltzmann transport, 5 runs (12 atoms): from 6 s (20 bands, 48 irreducible k-points) to 37 s (20 bands, 1,440 irreducible k-points) on 4 vCPUs (AMD EPYC), summing to 69 s.", "BoltzTraP2, band interpolation and Boltzmann transport (12 atoms, 20 bands, 3,978 irreducible k-points): 3.6 min on 32 vCPUs (AMD EPYC).", "Together these used 4.7 vCPU-hours."]}}